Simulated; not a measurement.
{"property": "ideal compressive strength", "host": "SiC", "host_structure": "zinc-blende", "load": "compression along [1 0 0]", "series": ["Ideal strengths of zinc-blende SiC", "The ideal strength of zinc-blende crystals in compression along [1 0 0]"], "definition": "The crystal is shortened along [1 0 0], which is z, with its atoms and the other five stresses relaxed. The stress and strain along z count as positive in compression. The x axis is along [0 1 0]. The ideal strength is the first peak of the true stress against the engineering strain, along a path that keeps the cell's periodicity and the symmetry that the load leaves. It is an upper bound for a crystal with no defects, and real ones usually fail far below it.", "method": "r²SCAN, PBEsol and RPBE each relaxed the crystal and followed its own path, in VASP 6.6.1 (a patched build), in a cell of 2 atoms with 13,824 k-points and Gaussian smearing of 0.1 eV. All values are from plane waves to 600 eV and the PAW datasets Si and C_GW_new. Stresses were corrected for the basis's Pulay stress. An optimiser of ours relaxed whatever the load's symmetry leaves free, until what was left should change the stress by about 1% or 0.02 GPa, though a point, even the peak, can be some 6% high where the crystal is about to give way. A fall of under 2% or 0.03 GPa isn't counted as a peak. The peak is the highest calculated point, so its strain can be off by half a step, and its stress can be about 2% low. The runs had no spin, and at the highest stress a start from parallel moments found no lower state. r²SCAN's path was tested near its highest stress, and further back if it was unstable there. The test took the phonons by finite displacements (Phonopy), at the 16 wavevectors of a supercell of 32 atoms with 108 k-points, and long waves in every direction from the elastic constants under that stress. It misses instabilities at other wavevectors, and any that has healed by that strain. Wavevectors are in the conventional cell's reciprocal vectors. Gaps are those on the k-mesh. There is no spin–orbit coupling, zero-point motion or temperature.", "known_errors": "Values of this sort haven't been checked against measurements. In a sample of cases, a finer k-mesh with less smearing moved most peaks by under 1%, but several metals' by up to 7%. Where a curve pauses, the mesh can also decide whether that pause counts as the first peak, and so change the value severalfold. Single points in a second code, our DFT code, on the same structures gave most peak stresses within 2%, and all over 1 GPa within 6%.", "peak_stress_GPa": {"r2SCAN": null, "PBEsol": null, "RPBE": null}, "agreement": "Fewer than two methods gave a value.", "strain_at_the_peak_percent": {"r2SCAN": null, "PBEsol": null, "RPBE": null}, "how_the_path_ends": {"r2SCAN": "The stress hadn't clearly fallen at a strain of 30.0%, where the path was ended. Its highest was 59.7 GPa.", "PBEsol": "The stress hadn't clearly fallen at a strain of 30.0%, where the path was ended. Its highest was 45.8 GPa.", "RPBE": "The stress hadn't clearly fallen at a strain of 30.0%, where the path was ended. Its highest was 48.3 GPa."}, "earlier_instability": "In r²SCAN no tested phonon or long wave is clearly unstable at a strain of 28.0%, where the stress is 96% of its highest.", "unstrained_crystal": {"space_group": "F-43m (216)", "conventional_cell_to_which_the_indices_refer": {"r2SCAN": {"a_ang": 4.355}, "PBEsol": {"a_ang": 4.359}, "RPBE": {"a_ang": 4.399}}, "modulus_under_this_load_from_the_elastic_constants_r2SCAN_GPa": 350, "the_same_from_a_parabola_through_the_path's_first_three_points_r2SCAN_GPa": 349, "structure_r2SCAN": {"cell_ang": [[2.177, 2.177, 0.0], [0.0, 2.177, 2.177], [2.177, 0.0, 2.177]], "atoms_ang": ["Si 0.000 0.000 0.000", "C 1.089 1.089 1.089"]}}, "path_r2SCAN": {"columns": ["strain_percent", "stress_GPa", "energy_meV_per_atom", "volume_change_percent", "strain_along_x_percent", "strain_along_y_percent", "the_Si–C_bond_that_stretches_most_ang", "gap_eV"], "rows": ["0.0 | 0.0 | 0.0 | 0.0 | 0.0 | 0.0 | 1.886 | 1.72", "0.8 | 2.76 | 0.7 | -0.4 | 0.2 | 0.2 | 1.883 | 1.61", "2.0 | 6.77 | 4.5 | -1.0 | 0.5 | 0.5 | 1.88 | 1.44", "4.0 | 13.0 | 17.5 | -1.9 | 1.1 | 1.1 | 1.875 | 1.17", "6.0 | 18.8 | 38.7 | -2.8 | 1.7 | 1.7 | 1.871 | 0.9", "8.0 | 23.9 | 67.4 | -3.6 | 2.4 | 2.4 | 1.867 | 0.65", "10.0 | 28.6 | 103.2 | -4.4 | 3.1 | 3.1 | 1.865 | 0.41", "12.0 | 32.7 | 145.5 | -5.2 | 3.8 | 3.8 | 1.863 | 0.18", "14.0 | 36.5 | 194.0 | -6.0 | 4.5 | 4.5 | 1.862 | 0.0", "16.0 | 40.1 | 248.5 | -6.9 | 5.3 | 5.3 | 1.861 | 0.0", "18.0 | 43.6 | 308.8 | -7.8 | 6.0 | 6.0 | 1.861 | 0.0", "20.0 | 47.2 | 375.1 | -8.8 | 6.8 | 6.8 | 1.861 | 0.0", "22.0 | 50.8 | 447.6 | -9.8 | 7.6 | 7.6 | 1.861 | 0.0", "24.0 | 53.7 | 526.1 | -10.7 | 8.4 | 8.4 | 1.862 | 0.0", "26.0 | 55.4 | 609.4 | -11.5 | 9.4 | 9.4 | 1.866 | 0.0", "28.0 | 57.4 | 697.4 | -12.4 | 10.3 | 10.3 | 1.871 | 0.0", "30.0 | 59.7 | 790.1 | -13.4 | 11.2 | 11.2 | 1.874 | 0.0"]}, "tests_of_stability_r2SCAN": {"columns": ["strain_percent", "lowest_phonon", "stiffness_of_the_softest_long_wave_GPa"], "rows": ["28.0 | 6.64 THz at q = (0, 1, 0) | 38.9"]}, "path_PBEsol_strain_percent_and_stress_GPa": "0.0 -0.03; 0.8 2.49; 2.0 6.11; 4.0 11.7; 6.0 16.7; 8.0 21.2; 10.0 25.1; 12.0 28.5; 14.0 31.5; 16.0 34.3; 18.0 36.9; 20.0 39.6; 22.0 41.5; 24.0 42.8; 26.0 43.6; 28.0 44.6; 30.0 45.8", "path_RPBE_strain_percent_and_stress_GPa": "0.0 0.0; 0.8 2.5; 2.0 6.13; 4.0 11.8; 6.0 16.9; 8.0 21.6; 10.0 25.7; 12.0 29.3; 14.0 32.6; 16.0 35.5; 18.0 38.4; 20.0 41.1; 22.0 43.6; 24.0 45.0; 26.0 45.9; 28.0 47.0; 30.0 48.3", "at_the_highest_stress_r2SCAN": {"space_group": "I-4m2 (119)", "stresses_xx_yy_zz_yz_xz_xy_GPa_tension_positive": [-0.16, -0.16, -59.7, 0.0, 0.0, 0.0], "bonds_in_the_cell_with_their_lengths_unstrained_and_here_ang": ["4 Si–C: 1.89 to 1.87"], "structure": {"cell_ang": [[2.421, 2.421, 0.0], [0.0, 2.421, 1.524], [2.421, 0.0, 1.524]], "atoms_ang": ["Si 0.000 0.000 0.000", "C 1.211 1.211 0.762"]}}, "run_times": ["r²SCAN relaxation of the crystal, in VASP (2 atoms): 84 s on 16 vCPUs (Intel Xeon).", "r²SCAN relaxations along the path, in VASP (2 atoms): 409 s on 16 vCPUs (Intel Xeon).", "r²SCAN single point at the peak, and a trial of moments, in VASP (2 atoms): 148 s on 16 vCPUs (AMD EPYC).", "HSE06 single point at the peak, in VASP (2 atoms): 138 s on 32 vCPUs (AMD EPYC).", "r²SCAN single point at the peak, in VASP (2 atoms): 17 s on 16 vCPUs (Intel Xeon).", "r²SCAN phonons and stiffness of the unstrained crystal, in VASP (32 atoms): 985 s on 32 vCPUs (AMD EPYC).", "r²SCAN phonons and stiffness of the strained crystal, in VASP (32 atoms): 688 s on 32 vCPUs (AMD EPYC).", "PBEsol relaxation of the crystal, in VASP (2 atoms): 13 s on 16 vCPUs (AMD EPYC).", "PBEsol relaxations along the path, in VASP (2 atoms): 237 s on 16 vCPUs (AMD EPYC).", "RPBE relaxation of the crystal, in VASP (2 atoms): 18 s on 16 vCPUs (AMD EPYC).", "RPBE relaxations along the path, in VASP (2 atoms): 255 s on 16 vCPUs (AMD EPYC)."]}